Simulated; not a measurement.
{"material": "Fm-3m YSb(100) on P6₃/mmc SrCuAs(10-10)", "family": "metals on semiconductors and insulators", "design": {"substrate": "SrCuAs", "film": "YSb", "fit": 1}, "method": "One abrupt interface between two stoichiometric slabs in vacuum, at 0 K, with the film strained to the substrate. Indices are on the axes of each space group's standard setting. Each crystal was relaxed beforehand in r²SCAN+rVV10 in VASP. The learned potential PET-MAD ranked its faces and endings, and with D3 chose the arrangement, and but for magnetic metals and some other magnets set the film's thinning and inner displacements and each slab's far face, which DFT holds as they are. r²SCAN+rVV10 in our DFT code (PAW, 480 eV, dipole correction) relaxed up to 6 Å on each side of the interface, and the same atoms of each slab alone, for up to three pairs of endings. The values are those of the pair with the highest work of separation less the cost of its two cuts, which is the potential's less what the bare slabs gain in DFT. Band edges are those of the unstrained bulk crystals in HSE06, plus any spin–orbit shift from r²SCAN in VASP, lined up by the atoms' potentials in each slab's middle, and followed to the interface along any field there.", "check_against_measurements": {"summary": "The barriers were compared with published measurements on 249 pairs, whatever face was measured and with a pair's two barriers related by its measured gap, and were 0.45 eV off for electrons and 0.53 for holes (root mean square), with the largest misses on wide gaps. Their differences between two substrates under one metal beat predicting none, though for electrons only narrowly without the gaps of over 5 eV, but those between two metals on one substrate didn't: they were 0.44 eV off against 0.38, though 70% of those measured at 0.2 eV or more had the right sign. The works were compared with those of 62 pairs, mostly from liquid drops on ceramics or glass and then raised by 28% (the median by which the solid metals' calculated surface energies exceed their liquids' measured surface tensions), and were 0.76 J/m² too high on average, most of all on nitrides, SiC and diamond, and their differences were worse than predicting none (1.04 against 0.54 J/m²). The dipole is unchecked. Where two metals' barriers were calculated to differ by 0.65 eV or more, the measured difference was typically a third of that, so a ranking of metals is the calculation's, and may not hold in real contacts. The 25 electron barriers that were calculated at 0.6 eV or less, with 1.5 eV or more for holes, were 0.5 eV too low on average. About a fifth of the library was added after this comparison: most of its magnets, ordered alloys and semimetals, every crystal of over 24 atoms, and those with Pr, Nd or a noble gas. Eleven electron barriers with those metals, seven of them Cr's, were then 0.77 eV off, or 0.43 without Cr on BN, which was 2.2 eV too low. Three more were stopped unfinished.", "properties": {"electron barrier": {"bar": "missed, with an error in a change of substrate of 0.63 eV, against a bar of 0.40 and 1.31 for predicting no change", "least_change_taken_as_resolved": "0.65 eV"}, "hole barrier": {"bar": "missed, with an error in a change of substrate of 0.80 eV, against a bar of 0.40 and 1.71 for predicting no change", "least_change_taken_as_resolved": "0.8 eV"}}, "failed": {"a barrier's change between two metals on one substrate": "an error of 0.44 eV, against a bar of 0.40 and 0.38 for predicting no change", "work of separation": "an error in a change of 1.04 J/m², against a bar of 0.45 and 0.54 for predicting no change"}}, "known_limit": "Against measurements of liquid metals on crystals with a gap, this method's works of separation did worse than predicting no change. They are those of ideal, clean faces, and can be many times the measured ones, above all on diamond, SiC and nitrides.", "warnings": ["Nothing tests how far the two crystals would react in time, or whether this interface could be grown. Other faces, endings or oxygen contents can give very different values."], "caution": "Some of these results are doubtful; see the notes after them.", "substrate": {"formula": "SrCuAs", "space_group": "P6_3/mmc", "lattice_lengths_A": [4.242, 4.242, 8.512], "face": "(10-10)", "cells_in_the_ending": 1, "outer_planes_before_relaxing": "Cu, As at 1.2 Å, Sr₂ at 2.4 Å", "on_the_relaxed_bare_face": "each element's outermost atom lies at a depth of 0.0 Å for Cu, 0.8 Å for As and 2.1 Å for Sr", "hse06_gap_eV": 0.52, "r2scan_rvv10_gap_without_spin_orbit_coupling_eV": 0.11, "spin_orbit_coupling_included": true, "bare_ionisation_energy_eV": 3.52, "bare_electron_affinity_eV": 3.0}, "film": {"formula": "YSb", "space_group": "Fm-3m", "lattice_lengths_A": [6.192, 6.192, 6.192], "face": "(100)", "cells_in_the_ending": 1, "outer_planes_before_relaxing": "YSb, YSb at 3.1 Å", "on_the_relaxed_bare_face": "each element's outermost atom lies at a depth of 0.0 Å for Sb and 0.3 Å for Y", "note": "The lattice lengths are the unstrained crystal's, and the bare levels the strained film's.", "bare_work_function_eV": 4.09}, "fit": "2 cells of YSb(100) on 1 of SrCuAs(10-10), with [011] along [1-210], in 36.1 Å² and 52 atoms; the film is strained by −2.8% and −3.1% in the plane and +0.7% along its normal", "values": {"electron_barrier_eV": 0.68, "hole_barrier_eV": -0.16, "work_of_separation_J_per_m2": 1.25, "shortest_distance_across_A": 2.68, "interface_dipole_eV": 0.41}, "standard_errors": {"electron_barrier_eV": 0.2, "hole_barrier_eV": 0.2, "interface_dipole_eV": 0.2}, "definitions": {"electron_barrier_eV": "The substrate's conduction edge less the Fermi level.", "hole_barrier_eV": "The Fermi level less the substrate's valence edge.", "work_of_separation_J_per_m2": "The energy to part the interface into two relaxed slabs, with the film still strained.", "shortest_distance_across_A": "The shortest distance between an atom of the substrate and one of the film.", "interface_dipole_eV": "How far joining raises the film's levels against the substrate's, from where a common vacuum level puts them.", "standard_errors": "Rough allowances for tied endings, a field in a slab, charge in r²SCAN's bands or a semimetal's gap on the k-mesh. They aren't statistical, and leave out the method's own error."}, "search": ["the learned potential PET-MAD, with D3's dispersion, relaxed 32 placings, and has a work of separation of 1.34 J/m² for this one", "SrCuAs ends, before relaxing and in one cell of its face, in Cu, As at 1.2 Å, Sr₂ at 2.4 Å", "YSb ends, before relaxing and in one cell of its face, in YSb, YSb at 3.1 Å"], "other_endings": [], "bonding": "shortest distance across 2.68 Å (Sb–Cu, the film's atom first); contacts within 1.17 times their covalent radii and 0.7 Å of both atoms' shortest: Sb–Cu 5.5 per nm² at 2.68–2.69 Å, Y–Cu 5.5 per nm² at 2.81 Å, Y–As 2.8 per nm² at 3.01 Å", "structure": {"cell_A": [[4.242, 0.0, 0.0], [0.0, 8.512, 0.0], [0.0, 0.0, 48.0]], "symbols": "Cu As Sr Sr Cu As Cu As Sr Sr Cu As Cu As Sr Sr Cu As Cu As Sr Sr Cu As Cu As Sr Sr Cu As Cu As Sr Sr As Cu Y Sb Y Sb Y Sb Y Sb Y Sb Y Sb Y Sb Y Sb", "substrate_atoms": 36, "positions_from_the_learned_potential_A": [[2.12, 6.38, 7.16], [4.24, 6.38, 7.99], [2.12, 0.02, 9.26], [2.12, 4.23, 9.26], [4.24, 6.38, 10.43], [0.0, 2.13, 10.39], [2.12, 2.13, 11.65], [2.12, 6.38, 11.64], [0.0, 0.0, 12.87], [0.0, 4.26, 12.87], [2.12, 6.38, 14.1], [2.12, 2.13, 14.1], [0.0, 2.13, 15.32], [0.0, 6.38, 15.32], [2.12, 0.0, 16.55], [2.12, 4.26, 16.55], [4.24, 6.38, 17.77], [4.24, 2.13, 17.77], [2.12, 2.13, 19.0], [2.12, 6.38, 19.0], [0.0, 0.0, 20.22], [0.0, 4.26, 20.22], [2.12, 6.38, 21.45], [2.12, 2.13, 21.45], [0.0, 2.13, 22.67], [0.0, 6.38, 22.67], [2.12, 8.49, 23.89], [2.12, 4.28, 23.9], [0.0, 6.39, 25.14], [4.24, 2.13, 25.08], [2.12, 2.13, 26.2], [2.12, 6.39, 26.4], [4.24, 8.45, 27.6], [4.24, 4.32, 27.6], [2.12, 2.13, 28.53], [4.24, 2.14, 29.67], [4.24, 0.0, 40.55], [2.12, 2.13, 40.84], [2.12, 2.13, 37.63], [4.24, 8.51, 37.54], [4.24, 0.01, 34.45], [2.12, 2.13, 34.56], [2.11, 2.13, 31.52], [4.23, 8.48, 31.24], [4.24, 4.26, 40.55], [2.12, 6.39, 40.84], [2.12, 6.38, 37.63], [4.24, 4.26, 37.54], [4.24, 4.25, 34.45], [2.12, 6.39, 34.54], [2.11, 6.39, 31.55], [4.23, 4.31, 31.23]], "relaxed_positions_A": [[2.12, 6.38, 7.16], [4.24, 6.38, 7.99], [2.12, 0.02, 9.26], [2.12, 4.23, 9.26], [4.24, 6.38, 10.43], [0.0, 2.13, 10.39], [2.12, 2.13, 11.65], [2.12, 6.38, 11.64], [0.0, 0.0, 12.87], [0.0, 4.26, 12.87], [2.12, 6.38, 14.1], [2.12, 2.13, 14.1], [0.0, 2.13, 15.32], [0.0, 6.38, 15.32], [2.12, 0.0, 16.55], [2.12, 4.26, 16.55], [4.24, 6.38, 17.77], [4.24, 2.13, 17.77], [2.12, 2.13, 19.0], [2.12, 6.38, 19.0], [0.0, 0.0, 20.22], [0.0, 4.26, 20.22], [2.12, 6.38, 21.45], [2.12, 2.13, 21.45], [0.0, 2.13, 22.67], [0.0, 6.38, 22.67], [2.12, 8.5, 23.9], [2.12, 4.27, 23.9], [-0.0, 6.38, 25.13], [4.24, 2.13, 25.08], [2.12, 2.13, 26.2], [2.12, 6.38, 26.34], [4.24, 8.45, 27.62], [4.24, 4.32, 27.62], [2.12, 2.13, 28.53], [4.24, 2.13, 29.69], [4.24, 0.0, 40.63], [2.12, 2.13, 40.93], [2.12, 2.13, 37.72], [4.24, 8.51, 37.63], [4.24, 0.01, 34.52], [2.12, 2.13, 34.6], [2.12, 2.13, 31.54], [4.24, 8.47, 31.27], [4.24, 4.26, 40.63], [2.12, 6.39, 40.93], [2.12, 6.38, 37.72], [4.24, 4.26, 37.63], [4.24, 4.25, 34.52], [2.12, 6.39, 34.6], [2.12, 6.39, 31.61], [4.24, 4.31, 31.27]], "largest_force_eV_per_A": 0.062}, "notes_on_the_results": {"warnings": ["The Fermi level has reached r²SCAN's own valence band, whose carriers hold it back, so the barriers are less sure. The edges are read just behind the relaxed atoms.", "A negative barrier's size isn't reliable, since the edges were corrected after the charge had settled, and the k-mesh misses the band's extremum. It means that there is little or no barrier, and that the other is about the gap.", "YSb has few states at its Fermi level, which its faces, strain or doping can therefore move, and it's calculated without spin–orbit coupling."]}, "run_times": ["structure search with the learned potential PET-MAD and D3 (52 atoms): 102 s on 16 vCPUs (AMD EPYC).", "r²SCAN+rVV10 potentials and edges of a bulk crystal in our DFT code (6 atoms): 8 s on 16 vCPUs (AMD EPYC).", "HSE06 band edges of a bulk crystal in our DFT code (6 atoms): 10 s on 16 vCPUs (AMD EPYC).", "r²SCAN+rVV10 relaxation of a slab in our DFT code, 3 runs (16 to 52 atoms): 18 to 113 s each on 16 vCPUs (AMD EPYC, Intel Xeon).", "r²SCAN+rVV10 single point of a slab in our DFT code, 3 runs (16 to 52 atoms): 60 to 924 s each on 16 vCPUs (Intel Xeon)."]}